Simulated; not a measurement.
{"series": "Thermal ALD on RhAl(110) from [RhCl(CO)2]2", "what_changes": "the co-reactant", "about": "These values are gathered from the members' own records, and the series may have further members that aren't given here. A pair of members is compared in the methods that have both. The methods disagree on it if two put it in opposite orders, each by more than any stated margin, and it's otherwise too close to tell if one is within that margin. Signs are counted likewise. A percentage is null where the mean size is within the margin. Agreement between methods doesn't show that they're right.", "quantities": [{"quantity": "the lowest temperature at which the film grows, limited or not, in K", "methods_and_checks": ["Our own mean-field simulations of thermal ALD on one face of the film, every 25 °C from 50 to 650 °C, with rate constants from plane-wave DFT: rev-vdW-DF2's structures and vibrations, and each functional's single points. The model has only the film's own surface and buries free carbon only where a quantity says so, so it can miss the decomposition that ends a real window. It assumes that by-products never return, so that an uphill cycle can run, that a dose of Si or B limits itself, and that just one layer of a compound film can react in a cycle, and mixes freely. It also assumes that H and a co-reactant's own species don't crowd the precursor's, though in DFT's layers they do. Many windows rest on that, so a note gives rev-vdW-DF2's value with shared crowding where it differs. Each cycle has its own list of steps, whose choice can change a carbon-bearing precursor's growth hundreds of times, and decide whether there is any. A full layer can jam, since a step's products need their whole size in it, which can give a false lack of growth. Growth can be very sensitive to those sizes: making one residue 7% smaller cut one cycle's a hundredfold, and giving fragments that differ only in H their own sizes, in place of one, moved some onsets by over 200 K, in several functionals alike. Growth counts as the film's where it's near its composition, the precursor doesn't go on depositing with its residues, and no one foreign solid stays favoured, with over one atom a nm² of its foreign elements on the face, through all the doses (in unlimited growth, the precursor's) of the last cycle, or of most of the last ones where they swing. One usually is after some dose, so a real film may be impure. Growth doesn't count as self-limited where a longer dose of the precursor, or of a co-reactant with Al or Zn, was found to raise the deposit steeply, to several layers. All four functionals put every checked deposition from a halide, a carbonyl or RuO4 too far uphill, by about half of its enthalpy's mean size, so a lack of growth, or etching, may be false even where they agree. This model missed our pass mark against published processes (70% of each outcome right, and temperatures within 50 K, better than guessing their median and 75% in order). So did an earlier version, whose cases guided its changes. It ran at its own doses, on flat faces, and is fitted to no case, but wasn't built blind to any. Growth counted, self-limited or not, at any temperature that the paper tried, unless one foreign solid stayed favoured. The figures are rev-vdW-DF2's. Its new cases are too few for a pass. Of 6 processes that grew the metal, it grew it in 3, but all of those are just old cases with one more dose. In 6 that grew an oxide or a nitride, it grew no metal, but nothing else either. For 7 precursors, its temperatures of decomposition were a mean 219 K from the published ones (42% of the absolute temperature; +162 K with its sign), or 120 K (23%; +40 K) if their carbon can become graphite, against 85 K for guessing their median. Many of the published ones are only upper bounds, and one is disputed. On the old cases, which are no test of the changes, it grew the metal in 19 of the 24 that did (RPBE in 4, and rev-vdW-DF2 in 2 if every adsorbate crowds every other), and wrongly in 3 of the 11 that didn't. It was off by 78 K (16%; +58 K) in 18 lowest reported temperatures of growth, against 47 K for guessing, and by 267 K (50%; +255 K) in 8 of decomposition, or 126 K (24%; +37 K) with graphite, against 86 K. Temperatures outside 50 to 650 °C count as those ends, and without graphite 9 of the 15 precursors didn't decompose below 650 °C. Most of the processes that grew the metal burn the ligands of Ru, Rh or Ir, and none confirms the model's growth from a chloride, or of a silicide or an aluminide. The model also missed our pass mark on published processes for Co, Cu, Ni, Pt, W and four nitrides, with no silicide or aluminide among them. They were listed beforehand, but the model was then changed after runs on closely related cycles, and a few weren't calculated. In rev-vdW-DF2 it grew the metal in 13 of 15 that did (7 if every adsorbate crowds every other, and 4 in RPBE), though two of those were only a Cu precursor's own decomposition. The count stayed at 13 until more of nitrogen's steps were added, which made it 14, but that came after these results had been seen, so the gain is no test. It grew the metal in just 2 of 12 more that had been set aside as poorer tests. It grew a conducting nitride in 2 of 10 that did, and only from 450 °C. Of 28 that gave an oxide, another nitride or nothing, it wrongly grew the conductor in 11 (4 with that crowding), and nothing in 14. With O₂ or O₃ as the only co-reactant, all 12 processes of Co, Cu, Ni and W really gave oxides, but it gave the metal in 7. It was off by a mean 122 K (23% of the absolute temperature; +89 K with its sign) in 11 lowest reported temperatures of growth, most of all on the nitrides, against 79 K for guessing their median. In 11 temperatures of decomposition, many only bounds and none on Cu or Ni, it was off by 264 K (51%; +264 K), or 135 K (26%; +84 K) with graphite, against 66 K. Those figures count as 650 °C the 2 that didn't grow below that, and the 7 that didn't decompose (1 with graphite)."], "members": [{"member": "Al(C2H5)3", "note": "None up to 923 K in rev-vdW-DF2, r²SCAN+rVV10, optB88-vdW and RPBE. The cycles already deposit from 373 K in rev-vdW-DF2 (solid Al2O3), 373 K in r²SCAN+rVV10 (solid Al2O3) and 373 K in optB88-vdW (solid C), and only the favouring of that solid keeps this from counting. How much of it would form wasn't calculated. Any metal from the precursor by itself grows at this compound face's rates, though it would soon cover the face, so such growth may be false. The precursor's carbon has no sink in the model's main runs, so any that stays shuts the face, and limits the growth by assumption. A lack of deposition by the precursor alone, or a window's upper end, is therefore no sign that it's stable. In the other limit, if its carbon can also become graphite with no barrier, which may be too easy, the precursor alone first goes on depositing at 250 °C in rev-vdW-DF2. RhCl3 (which is assumed to be as volatile as RhI3) leaves as fast as its vapour pressure in the model allows at 475 to 575 °C in rev-vdW-DF2; 550 to 650 °C in r²SCAN+rVV10; 525 to 600 °C in optB88-vdW. That rate is an upper bound, and the pressure can be several powers of ten off, so any etching, onset or end of growth there is unsure. In rev-vdW-DF2 at 350 to 375 °C a dose converts or removes nearly all of the main solid in the one layer within reach, so with a deeper reach it might go on."}, {"member": "Al(CH3)2Cl and then H2", "note": "With shared crowding, 448 K. The cycles already deposit from 373 K in optB88-vdW (solid Al2O3), and only the favouring of that solid keeps this from counting. How much of it would form wasn't calculated. At 225 °C rev-vdW-DF2 favours solid C after [RhCl(CO)2]2, by 1.89 eV an atom; and C after Al(CH3)2Cl, by 1.51 eV an atom. The model keeps such atoms on top, for another dose to remove, so a real film may be less pure, or that solid. Any metal from the precursor by itself grows at this compound face's rates, though it would soon cover the face, so such growth may be false. The precursor's carbon has no sink in the model's main runs, so any that stays shuts the face, and limits the growth by assumption. A lack of deposition by the precursor alone, or a window's upper end, is therefore no sign that it's stable. In the other limit, if its carbon can also become graphite with no barrier, which may be too easy, the precursor alone first goes on depositing at 250 °C in rev-vdW-DF2. RhCl3 (which is assumed to be as volatile as RhI3) leaves as fast as its vapour pressure in the model allows at 475 to 575 °C in rev-vdW-DF2; 550 to 650 °C in r²SCAN+rVV10; 525 to 600 °C in optB88-vdW. That rate is an upper bound, and the pressure can be several powers of ten off, so any etching, onset or end of growth there is unsure. Such swings need the model's uniform layer, and may not be real. In rev-vdW-DF2 at 325 to 400 °C a dose converts or removes nearly all of the main solid in the one layer within reach, so with a deeper reach it might go on.", "rev-vdW-DF2": 398.0, "r²SCAN+rVV10": 423.0, "optB88-vdW": 423.0, "RPBE": 473.0}, {"member": "Al(CH3)3", "note": "None up to 923 K in rev-vdW-DF2, r²SCAN+rVV10, optB88-vdW and RPBE. How much of it would form wasn't calculated. Any metal from the precursor by itself grows at this compound face's rates, though it would soon cover the face, so such growth may be false. The precursor's carbon has no sink in the model's main runs, so any that stays shuts the face, and limits the growth by assumption. A lack of deposition by the precursor alone, or a window's upper end, is therefore no sign that it's stable. In the other limit, if its carbon can also become graphite with no barrier, which may be too easy, the precursor alone first goes on depositing at 250 °C in rev-vdW-DF2. RhCl3 (which is assumed to be as volatile as RhI3) leaves as fast as its vapour pressure in the model allows at 475 to 575 °C in rev-vdW-DF2; 550 to 650 °C in r²SCAN+rVV10; 525 to 600 °C in optB88-vdW. That rate is an upper bound, and the pressure can be several powers of ten off, so any etching, onset or end of growth there is unsure. At 300 °C in rev-vdW-DF2 the cycles don't settle, but swing, and their mean is given. Such swings need the model's uniform layer, and may not be real. In rev-vdW-DF2 at 350 to 375 °C a dose converts or removes nearly all of the main solid in the one layer within reach, so with a deeper reach it might go on."}, {"member": "Al(CH3)3 and then H2", "note": "With shared crowding, 548 K. At 250 °C, in most or all of the last cycles, rev-vdW-DF2 favours solid C after [RhCl(CO)2]2, by 1.90 eV an atom; and C after Al(CH3)3, by 1.50 eV an atom. The model keeps such atoms on top, for another dose to remove, so a real film may be less pure, or that solid. Any metal from the precursor by itself grows at this compound face's rates, though it would soon cover the face, so such growth may be false. The precursor's carbon has no sink in the model's main runs, so any that stays shuts the face, and limits the growth by assumption. A lack of deposition by the precursor alone, or a window's upper end, is therefore no sign that it's stable. In the other limit, if its carbon can also become graphite with no barrier, which may be too easy, the precursor alone first goes on depositing at 250 °C in rev-vdW-DF2. RhCl3 (which is assumed to be as volatile as RhI3) leaves as fast as its vapour pressure in the model allows at 475 to 575 °C in rev-vdW-DF2; 550 to 650 °C in r²SCAN+rVV10; 525 to 600 °C in optB88-vdW. That rate is an upper bound, and the pressure can be several powers of ten off, so any etching, onset or end of growth there is unsure. At 200 to 300 °C in rev-vdW-DF2; 225 to 250 °C in r²SCAN+rVV10 the cycles don't settle, but swing, and their mean is given. Such swings need the model's uniform layer, and may not be real. In rev-vdW-DF2 at 300 to 400 °C a dose converts or removes nearly all of the main solid in the one layer within reach, so with a deeper reach it might go on.", "rev-vdW-DF2": 473.0, "r²SCAN+rVV10": 498.0, "optB88-vdW": 573.0}, {"member": "Al(CH3CH(CH2)CH3)3", "note": "None up to 923 K in rev-vdW-DF2, optB88-vdW and RPBE. With shared crowding, 523 K. The cycles already deposit from 373 K in rev-vdW-DF2 (solid Al2O3), 373 K in r²SCAN+rVV10 (solid Al2O3) and 423 K in optB88-vdW (solid C), and only the favouring of that solid keeps this from counting. How much of it would form wasn't calculated. Any metal from the precursor by itself grows at this compound face's rates, though it would soon cover the face, so such growth may be false. The precursor's carbon has no sink in the model's main runs, so any that stays shuts the face, and limits the growth by assumption. A lack of deposition by the precursor alone, or a window's upper end, is therefore no sign that it's stable. In the other limit, if its carbon can also become graphite with no barrier, which may be too easy, the precursor alone first goes on depositing at 250 °C in rev-vdW-DF2. RhCl3 (which is assumed to be as volatile as RhI3) leaves as fast as its vapour pressure in the model allows at 475 to 575 °C in rev-vdW-DF2; 550 to 650 °C in r²SCAN+rVV10; 525 to 600 °C in optB88-vdW. That rate is an upper bound, and the pressure can be several powers of ten off, so any etching, onset or end of growth there is unsure. Such swings need the model's uniform layer, and may not be real. In rev-vdW-DF2 at 275 to 375 °C a dose converts or removes nearly all of the main solid in the one layer within reach, so with a deeper reach it might go on.", "r²SCAN+rVV10": 448.0}, {"member": "Al(N(CH3)2)3 and then H2", "note": "None up to 923 K in RPBE. With shared crowding, 548 K. The cycles already deposit from 423 K in rev-vdW-DF2 (solid AlN) and 448 K in r²SCAN+rVV10 (solid AlN), and only the favouring of that solid keeps this from counting. How much of it would form wasn't calculated. At 250 °C rev-vdW-DF2 favours solid C after [RhCl(CO)2]2, by 1.90 eV an atom; and C after Al(N(CH3)2)3, by 1.45 eV an atom. The model keeps such atoms on top, for another dose to remove, so a real film may be less pure, or that solid. Any metal from the precursor by itself grows at this compound face's rates, though it would soon cover the face, so such growth may be false. The precursor's carbon has no sink in the model's main runs, so any that stays shuts the face, and limits the growth by assumption. A lack of deposition by the precursor alone, or a window's upper end, is therefore no sign that it's stable. In the other limit, if its carbon can also become graphite with no barrier, which may be too easy, the precursor alone first goes on depositing at 250 °C in rev-vdW-DF2. RhCl3 (which is assumed to be as volatile as RhI3) leaves as fast as its vapour pressure in the model allows at 475 to 575 °C in rev-vdW-DF2; 550 to 650 °C in r²SCAN+rVV10; 525 to 600 °C in optB88-vdW. That rate is an upper bound, and the pressure can be several powers of ten off, so any etching, onset or end of growth there is unsure. Such swings need the model's uniform layer, and may not be real. In rev-vdW-DF2 at 325 to 400 °C a dose converts or removes nearly all of the main solid in the one layer within reach, so with a deeper reach it might go on.", "rev-vdW-DF2": 523.0, "r²SCAN+rVV10": 573.0, "optB88-vdW": 398.0}, {"member": "AlCl3 and then H2", "note": "None up to 923 K in optB88-vdW and RPBE. With shared crowding, none. Any metal from the precursor by itself grows at this compound face's rates, though it would soon cover the face, so such growth may be false. The precursor's carbon has no sink in the model's main runs, so any that stays shuts the face, and limits the growth by assumption. A lack of deposition by the precursor alone, or a window's upper end, is therefore no sign that it's stable. In the other limit, if its carbon can also become graphite with no barrier, which may be too easy, the precursor alone first goes on depositing at 250 °C in rev-vdW-DF2. RhCl3 (which is assumed to be as volatile as RhI3) leaves as fast as its vapour pressure in the model allows at 475 to 575 °C in rev-vdW-DF2; 550 to 650 °C in r²SCAN+rVV10; 525 to 600 °C in optB88-vdW. That rate is an upper bound, and the pressure can be several powers of ten off, so any etching, onset or end of growth there is unsure. At 225 °C in rev-vdW-DF2 the cycles don't settle, but swing, and their mean is given. Such swings need the model's uniform layer, and may not be real.", "rev-vdW-DF2": 498.0, "r²SCAN+rVV10": 548.0}, {"member": "AlH(CH3)2", "note": "None up to 923 K in rev-vdW-DF2, r²SCAN+rVV10, optB88-vdW and RPBE. How much of it would form wasn't calculated. Any metal from the precursor by itself grows at this compound face's rates, though it would soon cover the face, so such growth may be false. The precursor's carbon has no sink in the model's main runs, so any that stays shuts the face, and limits the growth by assumption. A lack of deposition by the precursor alone, or a window's upper end, is therefore no sign that it's stable. In the other limit, if its carbon can also become graphite with no barrier, which may be too easy, the precursor alone first goes on depositing at 250 °C in rev-vdW-DF2. RhCl3 (which is assumed to be as volatile as RhI3) leaves as fast as its vapour pressure in the model allows at 475 to 575 °C in rev-vdW-DF2; 550 to 650 °C in r²SCAN+rVV10; 525 to 600 °C in optB88-vdW. That rate is an upper bound, and the pressure can be several powers of ten off, so any etching, onset or end of growth there is unsure. In rev-vdW-DF2 at 325 to 375 °C a dose converts or removes nearly all of the main solid in the one layer within reach, so with a deeper reach it might go on."}, {"member": "AlH3(N(CH3)3)", "note": "None up to 923 K in optB88-vdW. With shared crowding, none. The cycles already deposit from 323 K in rev-vdW-DF2 (solid AlCl3), 323 K in optB88-vdW (solid AlCl3) and 323 K in RPBE (solid AlCl3), and only the favouring of that solid keeps this from counting. How much of it would form wasn't calculated. Any metal from the precursor by itself grows at this compound face's rates, though it would soon cover the face, so such growth may be false. The precursor's carbon has no sink in the model's main runs, so any that stays shuts the face, and limits the growth by assumption. A lack of deposition by the precursor alone, or a window's upper end, is therefore no sign that it's stable. In the other limit, if its carbon can also become graphite with no barrier, which may be too easy, the precursor alone first goes on depositing at 250 °C in rev-vdW-DF2. AlCl3 or RhCl3 (which is assumed to be as volatile as RhI3) leaves as fast as its vapour pressure in the model allows at 475 to 575 °C in rev-vdW-DF2; 550 to 650 °C in r²SCAN+rVV10; 50 and 525 to 600 °C in optB88-vdW. That rate is an upper bound, and the pressure can be several powers of ten off, so any etching, onset or end of growth there is unsure. Such swings need the model's uniform layer, and may not be real.", "rev-vdW-DF2": 348.0, "r²SCAN+rVV10": 398.0, "RPBE": 348.0}, {"member": "AlI3 and then H2", "note": "With shared crowding, 498 K. Any metal from the precursor by itself grows at this compound face's rates, though it would soon cover the face, so such growth may be false. The precursor's carbon has no sink in the model's main runs, so any that stays shuts the face, and limits the growth by assumption. A lack of deposition by the precursor alone, or a window's upper end, is therefore no sign that it's stable. In the other limit, if its carbon can also become graphite with no barrier, which may be too easy, the precursor alone first goes on depositing at 250 °C in rev-vdW-DF2. RhCl3 (which is assumed to be as volatile as RhI3) leaves as fast as its vapour pressure in the model allows at 475 to 575 °C in rev-vdW-DF2; 550 to 650 °C in r²SCAN+rVV10; 525 to 600 °C in optB88-vdW. That rate is an upper bound, and the pressure can be several powers of ten off, so any etching, onset or end of growth there is unsure. In rev-vdW-DF2 at 325 to 400 °C a dose converts or removes nearly all of the main solid in the one layer within reach, so with a deeper reach it might go on.", "rev-vdW-DF2": 423.0, "r²SCAN+rVV10": 473.0, "optB88-vdW": 448.0, "RPBE": 498.0}]}, {"quantity": "the width of the film's window of self-limited growth up to 400 °C, in K (25 for each temperature in it)", "methods_and_checks": ["Our own mean-field simulations of thermal ALD on one face of the film, every 25 °C from 50 to 650 °C, with rate constants from plane-wave DFT: rev-vdW-DF2's structures and vibrations, and each functional's single points. The model has only the film's own surface and buries free carbon only where a quantity says so, so it can miss the decomposition that ends a real window. It assumes that by-products never return, so that an uphill cycle can run, that a dose of Si or B limits itself, and that just one layer of a compound film can react in a cycle, and mixes freely. It also assumes that H and a co-reactant's own species don't crowd the precursor's, though in DFT's layers they do. Many windows rest on that, so a note gives rev-vdW-DF2's value with shared crowding where it differs. Each cycle has its own list of steps, whose choice can change a carbon-bearing precursor's growth hundreds of times, and decide whether there is any. A full layer can jam, since a step's products need their whole size in it, which can give a false lack of growth. Growth can be very sensitive to those sizes: making one residue 7% smaller cut one cycle's a hundredfold, and giving fragments that differ only in H their own sizes, in place of one, moved some onsets by over 200 K, in several functionals alike. Growth counts as the film's where it's near its composition, the precursor doesn't go on depositing with its residues, and no one foreign solid stays favoured, with over one atom a nm² of its foreign elements on the face, through all the doses (in unlimited growth, the precursor's) of the last cycle, or of most of the last ones where they swing. One usually is after some dose, so a real film may be impure. Growth doesn't count as self-limited where a longer dose of the precursor, or of a co-reactant with Al or Zn, was found to raise the deposit steeply, to several layers. All four functionals put every checked deposition from a halide, a carbonyl or RuO4 too far uphill, by about half of its enthalpy's mean size, so a lack of growth, or etching, may be false even where they agree. This model missed our pass mark against published processes (70% of each outcome right, and temperatures within 50 K, better than guessing their median and 75% in order). So did an earlier version, whose cases guided its changes. It ran at its own doses, on flat faces, and is fitted to no case, but wasn't built blind to any. Growth counted, self-limited or not, at any temperature that the paper tried, unless one foreign solid stayed favoured. The figures are rev-vdW-DF2's. Its new cases are too few for a pass. Of 6 processes that grew the metal, it grew it in 3, but all of those are just old cases with one more dose. In 6 that grew an oxide or a nitride, it grew no metal, but nothing else either. For 7 precursors, its temperatures of decomposition were a mean 219 K from the published ones (42% of the absolute temperature; +162 K with its sign), or 120 K (23%; +40 K) if their carbon can become graphite, against 85 K for guessing their median. Many of the published ones are only upper bounds, and one is disputed. On the old cases, which are no test of the changes, it grew the metal in 19 of the 24 that did (RPBE in 4, and rev-vdW-DF2 in 2 if every adsorbate crowds every other), and wrongly in 3 of the 11 that didn't. It was off by 78 K (16%; +58 K) in 18 lowest reported temperatures of growth, against 47 K for guessing, and by 267 K (50%; +255 K) in 8 of decomposition, or 126 K (24%; +37 K) with graphite, against 86 K. Temperatures outside 50 to 650 °C count as those ends, and without graphite 9 of the 15 precursors didn't decompose below 650 °C. Most of the processes that grew the metal burn the ligands of Ru, Rh or Ir, and none confirms the model's growth from a chloride, or of a silicide or an aluminide. The model also missed our pass mark on published processes for Co, Cu, Ni, Pt, W and four nitrides, with no silicide or aluminide among them. They were listed beforehand, but the model was then changed after runs on closely related cycles, and a few weren't calculated. In rev-vdW-DF2 it grew the metal in 13 of 15 that did (7 if every adsorbate crowds every other, and 4 in RPBE), though two of those were only a Cu precursor's own decomposition. The count stayed at 13 until more of nitrogen's steps were added, which made it 14, but that came after these results had been seen, so the gain is no test. It grew the metal in just 2 of 12 more that had been set aside as poorer tests. It grew a conducting nitride in 2 of 10 that did, and only from 450 °C. Of 28 that gave an oxide, another nitride or nothing, it wrongly grew the conductor in 11 (4 with that crowding), and nothing in 14. With O₂ or O₃ as the only co-reactant, all 12 processes of Co, Cu, Ni and W really gave oxides, but it gave the metal in 7. It was off by a mean 122 K (23% of the absolute temperature; +89 K with its sign) in 11 lowest reported temperatures of growth, most of all on the nitrides, against 79 K for guessing their median. In 11 temperatures of decomposition, many only bounds and none on Cu or Ni, it was off by 264 K (51%; +264 K), or 135 K (26%; +84 K) with graphite, against 66 K. Those figures count as 650 °C the 2 that didn't grow below that, and the 7 that didn't decompose (1 with graphite)."], "members": [{"member": "Al(C2H5)3", "note": "Any metal from the precursor by itself grows at this compound face's rates, though it would soon cover the face, so such growth may be false. The precursor's carbon has no sink in the model's main runs, so any that stays shuts the face, and limits the growth by assumption. A lack of deposition by the precursor alone, or a window's upper end, is therefore no sign that it's stable. In the other limit, if its carbon can also become graphite with no barrier, which may be too easy, the precursor alone first goes on depositing at 250 °C in rev-vdW-DF2. RhCl3 (which is assumed to be as volatile as RhI3) leaves as fast as its vapour pressure in the model allows at 475 to 575 °C in rev-vdW-DF2; 550 to 650 °C in r²SCAN+rVV10; 525 to 600 °C in optB88-vdW. That rate is an upper bound, and the pressure can be several powers of ten off, so any etching, onset or end of growth there is unsure. In rev-vdW-DF2 at 350 to 375 °C a dose converts or removes nearly all of the main solid in the one layer within reach, so with a deeper reach it might go on.", "rev-vdW-DF2": 0.0, "r²SCAN+rVV10": 0.0, "optB88-vdW": 0.0, "RPBE": 0.0}, {"member": "Al(CH3)2Cl and then H2", "note": "At 225 °C rev-vdW-DF2 favours solid C after [RhCl(CO)2]2, by 1.89 eV an atom; and C after Al(CH3)2Cl, by 1.51 eV an atom. The model keeps such atoms on top, for another dose to remove, so a real film may be less pure, or that solid. Any metal from the precursor by itself grows at this compound face's rates, though it would soon cover the face, so such growth may be false. The precursor's carbon has no sink in the model's main runs, so any that stays shuts the face, and limits the growth by assumption. A lack of deposition by the precursor alone, or a window's upper end, is therefore no sign that it's stable. In the other limit, if its carbon can also become graphite with no barrier, which may be too easy, the precursor alone first goes on depositing at 250 °C in rev-vdW-DF2. RhCl3 (which is assumed to be as volatile as RhI3) leaves as fast as its vapour pressure in the model allows at 475 to 575 °C in rev-vdW-DF2; 550 to 650 °C in r²SCAN+rVV10; 525 to 600 °C in optB88-vdW. That rate is an upper bound, and the pressure can be several powers of ten off, so any etching, onset or end of growth there is unsure. Such swings need the model's uniform layer, and may not be real. In rev-vdW-DF2 at 325 to 400 °C a dose converts or removes nearly all of the main solid in the one layer within reach, so with a deeper reach it might go on."}, {"member": "Al(CH3)3", "note": "Any metal from the precursor by itself grows at this compound face's rates, though it would soon cover the face, so such growth may be false. The precursor's carbon has no sink in the model's main runs, so any that stays shuts the face, and limits the growth by assumption. A lack of deposition by the precursor alone, or a window's upper end, is therefore no sign that it's stable. In the other limit, if its carbon can also become graphite with no barrier, which may be too easy, the precursor alone first goes on depositing at 250 °C in rev-vdW-DF2. RhCl3 (which is assumed to be as volatile as RhI3) leaves as fast as its vapour pressure in the model allows at 475 to 575 °C in rev-vdW-DF2; 550 to 650 °C in r²SCAN+rVV10; 525 to 600 °C in optB88-vdW. That rate is an upper bound, and the pressure can be several powers of ten off, so any etching, onset or end of growth there is unsure. At 300 °C in rev-vdW-DF2 the cycles don't settle, but swing, and their mean is given. Such swings need the model's uniform layer, and may not be real. In rev-vdW-DF2 at 350 to 375 °C a dose converts or removes nearly all of the main solid in the one layer within reach, so with a deeper reach it might go on.", "rev-vdW-DF2": 0.0, "r²SCAN+rVV10": 0.0, "optB88-vdW": 0.0, "RPBE": 0.0}, {"member": "Al(CH3)3 and then H2", "note": "With shared crowding, 50 K. At 250 °C, in most or all of the last cycles, rev-vdW-DF2 favours solid C after [RhCl(CO)2]2, by 1.90 eV an atom; and C after Al(CH3)3, by 1.50 eV an atom. The model keeps such atoms on top, for another dose to remove, so a real film may be less pure, or that solid. Any metal from the precursor by itself grows at this compound face's rates, though it would soon cover the face, so such growth may be false. The precursor's carbon has no sink in the model's main runs, so any that stays shuts the face, and limits the growth by assumption. A lack of deposition by the precursor alone, or a window's upper end, is therefore no sign that it's stable. In the other limit, if its carbon can also become graphite with no barrier, which may be too easy, the precursor alone first goes on depositing at 250 °C in rev-vdW-DF2. RhCl3 (which is assumed to be as volatile as RhI3) leaves as fast as its vapour pressure in the model allows at 475 to 575 °C in rev-vdW-DF2; 550 to 650 °C in r²SCAN+rVV10; 525 to 600 °C in optB88-vdW. That rate is an upper bound, and the pressure can be several powers of ten off, so any etching, onset or end of growth there is unsure. At 200 to 300 °C in rev-vdW-DF2; 225 to 250 °C in r²SCAN+rVV10 the cycles don't settle, but swing, and their mean is given. Such swings need the model's uniform layer, and may not be real. In rev-vdW-DF2 at 300 to 400 °C a dose converts or removes nearly all of the main solid in the one layer within reach, so with a deeper reach it might go on.", "RPBE": 0.0}, {"member": "Al(CH3CH(CH2)CH3)3", "note": "Any metal from the precursor by itself grows at this compound face's rates, though it would soon cover the face, so such growth may be false. The precursor's carbon has no sink in the model's main runs, so any that stays shuts the face, and limits the growth by assumption. A lack of deposition by the precursor alone, or a window's upper end, is therefore no sign that it's stable. In the other limit, if its carbon can also become graphite with no barrier, which may be too easy, the precursor alone first goes on depositing at 250 °C in rev-vdW-DF2. RhCl3 (which is assumed to be as volatile as RhI3) leaves as fast as its vapour pressure in the model allows at 475 to 575 °C in rev-vdW-DF2; 550 to 650 °C in r²SCAN+rVV10; 525 to 600 °C in optB88-vdW. That rate is an upper bound, and the pressure can be several powers of ten off, so any etching, onset or end of growth there is unsure. Such swings need the model's uniform layer, and may not be real. In rev-vdW-DF2 at 275 to 375 °C a dose converts or removes nearly all of the main solid in the one layer within reach, so with a deeper reach it might go on.", "rev-vdW-DF2": 0.0, "optB88-vdW": 0.0, "RPBE": 0.0}, {"member": "Al(N(CH3)2)3 and then H2", "note": "With shared crowding, 50 K. At 250 °C rev-vdW-DF2 favours solid C after [RhCl(CO)2]2, by 1.90 eV an atom; and C after Al(N(CH3)2)3, by 1.45 eV an atom. The model keeps such atoms on top, for another dose to remove, so a real film may be less pure, or that solid. Any metal from the precursor by itself grows at this compound face's rates, though it would soon cover the face, so such growth may be false. The precursor's carbon has no sink in the model's main runs, so any that stays shuts the face, and limits the growth by assumption. A lack of deposition by the precursor alone, or a window's upper end, is therefore no sign that it's stable. In the other limit, if its carbon can also become graphite with no barrier, which may be too easy, the precursor alone first goes on depositing at 250 °C in rev-vdW-DF2. RhCl3 (which is assumed to be as volatile as RhI3) leaves as fast as its vapour pressure in the model allows at 475 to 575 °C in rev-vdW-DF2; 550 to 650 °C in r²SCAN+rVV10; 525 to 600 °C in optB88-vdW. That rate is an upper bound, and the pressure can be several powers of ten off, so any etching, onset or end of growth there is unsure. Such swings need the model's uniform layer, and may not be real. In rev-vdW-DF2 at 325 to 400 °C a dose converts or removes nearly all of the main solid in the one layer within reach, so with a deeper reach it might go on.", "RPBE": 0.0}, {"member": "AlCl3 and then H2", "note": "With shared crowding, 0 K. Any metal from the precursor by itself grows at this compound face's rates, though it would soon cover the face, so such growth may be false. The precursor's carbon has no sink in the model's main runs, so any that stays shuts the face, and limits the growth by assumption. A lack of deposition by the precursor alone, or a window's upper end, is therefore no sign that it's stable. In the other limit, if its carbon can also become graphite with no barrier, which may be too easy, the precursor alone first goes on depositing at 250 °C in rev-vdW-DF2. RhCl3 (which is assumed to be as volatile as RhI3) leaves as fast as its vapour pressure in the model allows at 475 to 575 °C in rev-vdW-DF2; 550 to 650 °C in r²SCAN+rVV10; 525 to 600 °C in optB88-vdW. That rate is an upper bound, and the pressure can be several powers of ten off, so any etching, onset or end of growth there is unsure. At 225 °C in rev-vdW-DF2 the cycles don't settle, but swing, and their mean is given. Such swings need the model's uniform layer, and may not be real.", "optB88-vdW": 0.0, "RPBE": 0.0}, {"member": "AlH(CH3)2", "note": "Any metal from the precursor by itself grows at this compound face's rates, though it would soon cover the face, so such growth may be false. The precursor's carbon has no sink in the model's main runs, so any that stays shuts the face, and limits the growth by assumption. A lack of deposition by the precursor alone, or a window's upper end, is therefore no sign that it's stable. In the other limit, if its carbon can also become graphite with no barrier, which may be too easy, the precursor alone first goes on depositing at 250 °C in rev-vdW-DF2. RhCl3 (which is assumed to be as volatile as RhI3) leaves as fast as its vapour pressure in the model allows at 475 to 575 °C in rev-vdW-DF2; 550 to 650 °C in r²SCAN+rVV10; 525 to 600 °C in optB88-vdW. That rate is an upper bound, and the pressure can be several powers of ten off, so any etching, onset or end of growth there is unsure. In rev-vdW-DF2 at 325 to 375 °C a dose converts or removes nearly all of the main solid in the one layer within reach, so with a deeper reach it might go on.", "rev-vdW-DF2": 0.0, "r²SCAN+rVV10": 0.0, "optB88-vdW": 0.0, "RPBE": 0.0}, {"member": "AlH3(N(CH3)3)", "note": "Any metal from the precursor by itself grows at this compound face's rates, though it would soon cover the face, so such growth may be false. The precursor's carbon has no sink in the model's main runs, so any that stays shuts the face, and limits the growth by assumption. A lack of deposition by the precursor alone, or a window's upper end, is therefore no sign that it's stable. In the other limit, if its carbon can also become graphite with no barrier, which may be too easy, the precursor alone first goes on depositing at 250 °C in rev-vdW-DF2. AlCl3 or RhCl3 (which is assumed to be as volatile as RhI3) leaves as fast as its vapour pressure in the model allows at 475 to 575 °C in rev-vdW-DF2; 550 to 650 °C in r²SCAN+rVV10; 50 and 525 to 600 °C in optB88-vdW. That rate is an upper bound, and the pressure can be several powers of ten off, so any etching, onset or end of growth there is unsure. Such swings need the model's uniform layer, and may not be real.", "rev-vdW-DF2": 0.0, "r²SCAN+rVV10": 0.0, "optB88-vdW": 0.0, "RPBE": 0.0}, {"member": "AlI3 and then H2", "note": "Any metal from the precursor by itself grows at this compound face's rates, though it would soon cover the face, so such growth may be false. The precursor's carbon has no sink in the model's main runs, so any that stays shuts the face, and limits the growth by assumption. A lack of deposition by the precursor alone, or a window's upper end, is therefore no sign that it's stable. In the other limit, if its carbon can also become graphite with no barrier, which may be too easy, the precursor alone first goes on depositing at 250 °C in rev-vdW-DF2. RhCl3 (which is assumed to be as volatile as RhI3) leaves as fast as its vapour pressure in the model allows at 475 to 575 °C in rev-vdW-DF2; 550 to 650 °C in r²SCAN+rVV10; 525 to 600 °C in optB88-vdW. That rate is an upper bound, and the pressure can be several powers of ten off, so any etching, onset or end of growth there is unsure. In rev-vdW-DF2 at 325 to 400 °C a dose converts or removes nearly all of the main solid in the one layer within reach, so with a deeper reach it might go on."}]}]}